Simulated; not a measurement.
{"series": "Reactions of PtCl2(CO)2 in the gas: abstraction at Pt–Cl", "what_changes": "the other molecule", "about": "These values are gathered from the members' own records, and the series may have further members that aren't given here. A pair of members is compared in the methods that have both. The methods disagree on it if two put it in opposite orders, each by more than any stated margin, and it's otherwise too close to tell if one is within that margin. Signs are counted likewise. A percentage is null where the mean size is within the margin. Agreement between methods doesn't show that they're right.", "quantities": [{"quantity": "the reaction's enthalpy at 298 K, in kJ/mol", "methods_and_checks": ["Single points in def2-TZVPD in PySCF, on ωB97X-D3(BJ) structures (or in a few cases ωB97X-V's) that the learned potential OrbMol-v2 proposed, with harmonic thermal terms. Each is one reaction of free molecules in the gas, which was listed by rule, and the pair may react faster in another way. Against measurements on small molecules, ωB97M-V missed three of our five marks. Its reaction enthalpies are off by 7 kJ/mol on average (8%) in 27 cases with no transition metal, which passed, and by 20 (24%) in 14 with one, which missed. Its 16 rates of abstraction are off threefold on average, which passed. Its 12 other rates are off twentyfold, and their changes between like cases by 106%, which missed. The worst are its only two of transition metals: Ti(NMe2)4 with NH3 is ten million times too slow, for no known reason, and Fe(CO)4 with H2, which changes spin, 20,000 times too fast. Its 20 activation energies are off by 7 kJ/mol (42%), which missed. In that order CCSD(T), which lacks that Ti case, is off by 6%, 16%, elevenfold, eightfold and 21%. Four more cases have no calculated rate. Nearly all the rates are of silanes and germanes, and none is of Mo, W, Ru, Rh or Ir, nor of an exchange between centres, a silylation, an addition to an oxo or a transfer of O."], "members": [{"member": "PtCl2(CO)2 + CH3 → PtCl(CO)2 + CH3Cl", "note": "Its own record has doubts.", "ωB97M-V": -35.1, "PW6B95-D3(BJ)": -35.7, "PBE0-D3(BJ)": -30.6, "r²SCAN-D4": -11.4}, {"member": "PtCl2(CO)2 + GeH3 → PtCl(CO)2 + GeH3Cl", "note": "Its own record has doubts.", "ωB97M-V": -88.2, "PW6B95-D3(BJ)": -90.0, "PBE0-D3(BJ)": -84.8, "r²SCAN-D4": -77.4}, {"member": "PtCl2(CO)2 + H → PtCl(CO)2 + HCl", "note": "Its own record has doubts.", "ωB97M-V": -111.4, "PW6B95-D3(BJ)": -109.7, "PBE0-D3(BJ)": -102.6, "r²SCAN-D4": -102.5}, {"member": "PtCl2(CO)2 + SiCl3 → PtCl(CO)2 + SiCl4", "note": "Its own record has doubts.", "ωB97M-V": -144.3, "PW6B95-D3(BJ)": -131.0, "PBE0-D3(BJ)": -126.1, "r²SCAN-D4": -119.6}, {"member": "PtCl2(CO)2 + SiH3 → PtCl(CO)2 + SiH3Cl", "note": "Its own record has doubts.", "ωB97M-V": -141.8, "PW6B95-D3(BJ)": -135.6, "PBE0-D3(BJ)": -126.7, "r²SCAN-D4": -119.8}], "agreement": {"margin": 4.0, "all methods": {"on_each_member's_sign": {"agree": 5, "disagree": 0}, "on_each_pair's_order": {"agree": 9, "disagree": 0, "too_close_to_tell": 1}}, "PW6B95-D3(BJ) against ωB97M-V": {"on_each_member's_sign": {"agree": 5, "disagree": 0}, "on_each_pair's_order": {"agree": 9, "disagree": 0, "too_close_to_tell": 1}, "mean_difference": 3.76, "mean_absolute_difference_as_percent_of_the_mean_size": 4.5, "mean_absolute_difference_in_changes_between_members_as_percent_of_their_mean_size": 13.6}, "PBE0-D3(BJ) against ωB97M-V": {"on_each_member's_sign": {"agree": 5, "disagree": 0}, "on_each_pair's_order": {"agree": 9, "disagree": 0, "too_close_to_tell": 1}, "mean_difference": 10.0, "mean_absolute_difference_as_percent_of_the_mean_size": 9.6, "mean_absolute_difference_in_changes_between_members_as_percent_of_their_mean_size": 14.8}, "r²SCAN-D4 against ωB97M-V": {"on_each_member's_sign": {"agree": 5, "disagree": 0}, "on_each_pair's_order": {"agree": 9, "disagree": 0, "too_close_to_tell": 1}, "mean_difference": 18.0, "mean_absolute_difference_as_percent_of_the_mean_size": 17.3, "mean_absolute_difference_in_changes_between_members_as_percent_of_their_mean_size": 16.4}}}, {"quantity": "the enthalpy of the fastest path's highest saddle over the free reactants at 298 K, in kJ/mol", "methods_and_checks": ["Single points in def2-TZVPD in PySCF, on ωB97X-D3(BJ) structures (or in a few cases ωB97X-V's) that the learned potential OrbMol-v2 proposed, with harmonic thermal terms. Each is one reaction of free molecules in the gas, which was listed by rule, and the pair may react faster in another way. Against measurements on small molecules, ωB97M-V missed three of our five marks. Its reaction enthalpies are off by 7 kJ/mol on average (8%) in 27 cases with no transition metal, which passed, and by 20 (24%) in 14 with one, which missed. Its 16 rates of abstraction are off threefold on average, which passed. Its 12 other rates are off twentyfold, and their changes between like cases by 106%, which missed. The worst are its only two of transition metals: Ti(NMe2)4 with NH3 is ten million times too slow, for no known reason, and Fe(CO)4 with H2, which changes spin, 20,000 times too fast. Its 20 activation energies are off by 7 kJ/mol (42%), which missed. In that order CCSD(T), which lacks that Ti case, is off by 6%, 16%, elevenfold, eightfold and 21%. Four more cases have no calculated rate. Nearly all the rates are of silanes and germanes, and none is of Mo, W, Ru, Rh or Ir, nor of an exchange between centres, a silylation, an addition to an oxo or a transfer of O."], "members": [{"member": "PtCl2(CO)2 + CH3 → PtCl(CO)2 + CH3Cl", "note": "Its own record has doubts.", "ωB97M-V": 52.3, "PW6B95-D3(BJ)": 39.2, "PBE0-D3(BJ)": 44.0, "r²SCAN-D4": 48.2}, {"member": "PtCl2(CO)2 + GeH3 → PtCl(CO)2 + GeH3Cl", "note": "Its own record has doubts.", "ωB97M-V": -29.1, "PW6B95-D3(BJ)": -38.5, "PBE0-D3(BJ)": -34.3, "r²SCAN-D4": -32.2}, {"member": "PtCl2(CO)2 + H → PtCl(CO)2 + HCl", "note": "Its own record has doubts.", "ωB97M-V": -50.0, "PW6B95-D3(BJ)": -51.6, "PBE0-D3(BJ)": -48.0, "r²SCAN-D4": -54.1}, {"member": "PtCl2(CO)2 + SiCl3 → PtCl(CO)2 + SiCl4", "note": "Its own record has doubts.", "ωB97M-V": -57.4, "PW6B95-D3(BJ)": -46.9, "PBE0-D3(BJ)": -39.2, "r²SCAN-D4": -29.8}, {"member": "PtCl2(CO)2 + SiH3 → PtCl(CO)2 + SiH3Cl", "note": "Its own record has doubts.", "ωB97M-V": -65.1, "PW6B95-D3(BJ)": -62.3, "PBE0-D3(BJ)": -54.6, "r²SCAN-D4": -49.2}], "agreement": {"margin": 4.0, "all methods": {"on_each_member's_sign": {"agree": 5, "disagree": 0}, "on_each_pair's_order": {"agree": 7, "disagree": 2, "too_close_to_tell": 1}}, "PW6B95-D3(BJ) against ωB97M-V": {"on_each_member's_sign": {"agree": 5, "disagree": 0}, "on_each_pair's_order": {"agree": 9, "disagree": 1}, "mean_difference": -2.16, "mean_absolute_difference_as_percent_of_the_mean_size": 14.7, "mean_absolute_difference_in_changes_between_members_as_percent_of_their_mean_size": 22.6}, "PBE0-D3(BJ) against ωB97M-V": {"on_each_member's_sign": {"agree": 5, "disagree": 0}, "on_each_pair's_order": {"agree": 9, "disagree": 1}, "mean_difference": 3.44, "mean_absolute_difference_as_percent_of_the_mean_size": 17.4, "mean_absolute_difference_in_changes_between_members_as_percent_of_their_mean_size": 26.1}, "r²SCAN-D4 against ωB97M-V": {"on_each_member's_sign": {"agree": 5, "disagree": 0}, "on_each_pair's_order": {"agree": 7, "disagree": 2, "too_close_to_tell": 1}, "mean_difference": 6.44, "mean_absolute_difference_as_percent_of_the_mean_size": 21.6, "mean_absolute_difference_in_changes_between_members_as_percent_of_their_mean_size": 31.7}}}]}